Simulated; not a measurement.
{"material": "Fddd TiGe₂(010) on Aea2 Si₂CN₄(100)", "family": "metals on semiconductors and insulators", "design": {"substrate": "Si2CN4", "film": "TiGe2", "fit": 1}, "method": "One abrupt interface between two stoichiometric slabs in vacuum, at 0 K, with the film strained to the substrate. Indices are on the axes of each space group's standard setting. Each crystal was relaxed beforehand in r²SCAN+rVV10 in VASP. The learned potential PET-MAD ranked its faces and endings, and with D3 chose the arrangement, and but for magnetic metals and some other magnets set the film's thinning and inner displacements and each slab's far face, which DFT holds as they are. r²SCAN+rVV10 in our DFT code (PAW, 480 eV, dipole correction) relaxed up to 6 Å on each side of the interface, and the same atoms of each slab alone, for up to three pairs of endings. The values are those of the pair with the highest work of separation less the cost of its two cuts, which is the potential's less what the bare slabs gain in DFT. Band edges are those of the unstrained bulk crystals in HSE06, plus any spin–orbit shift from r²SCAN in VASP, lined up by the atoms' potentials in each slab's middle, and followed to the interface along any field there.", "check_against_measurements": {"summary": "The barriers were compared with published measurements on 249 pairs, whatever face was measured and with a pair's two barriers related by its measured gap, and were 0.45 eV off for electrons and 0.53 for holes (root mean square), with the largest misses on wide gaps. Their differences between two substrates under one metal beat predicting none, though for electrons only narrowly without the gaps of over 5 eV, but those between two metals on one substrate didn't: they were 0.44 eV off against 0.38, though 70% of those measured at 0.2 eV or more had the right sign. The works were compared with those of 62 pairs, mostly from liquid drops on ceramics or glass and then raised by 28% (the median by which the solid metals' calculated surface energies exceed their liquids' measured surface tensions), and were 0.76 J/m² too high on average, most of all on nitrides, SiC and diamond, and their differences were worse than predicting none (1.04 against 0.54 J/m²). The dipole is unchecked. Where two metals' barriers were calculated to differ by 0.65 eV or more, the measured difference was typically a third of that, so a ranking of metals is the calculation's, and may not hold in real contacts. The 25 electron barriers that were calculated at 0.6 eV or less, with 1.5 eV or more for holes, were 0.5 eV too low on average. About a fifth of the library was added after this comparison: most of its magnets, ordered alloys and semimetals, every crystal of over 24 atoms, and those with Pr, Nd or a noble gas. Eleven electron barriers with those metals, seven of them Cr's, were then 0.77 eV off, or 0.43 without Cr on BN, which was 2.2 eV too low. Three more were stopped unfinished.", "properties": {"electron barrier": {"bar": "missed, with an error in a change of substrate of 0.63 eV, against a bar of 0.40 and 1.31 for predicting no change", "least_change_taken_as_resolved": "0.65 eV"}, "hole barrier": {"bar": "missed, with an error in a change of substrate of 0.80 eV, against a bar of 0.40 and 1.71 for predicting no change", "least_change_taken_as_resolved": "0.8 eV"}}, "failed": {"a barrier's change between two metals on one substrate": "an error of 0.44 eV, against a bar of 0.40 and 0.38 for predicting no change", "work of separation": "an error in a change of 1.04 J/m², against a bar of 0.45 and 0.54 for predicting no change"}}, "known_limit": "Against measurements of liquid metals on crystals with a gap, this method's works of separation did worse than predicting no change. They are those of ideal, clean faces, and can be many times the measured ones, above all on diamond, SiC and nitrides. Our DFT code often warns that a k-mesh, which is shifted off Γ, lacks the crystal's symmetry. For 107 bulk crystals with that warning, the HSE06 gaps were within 0.1 eV of VASP's. Its effect on the slabs is untested.", "warnings": ["Nothing tests how far the two crystals would react in time, or whether this interface could be grown. Other faces, endings or oxygen contents can give very different values."], "caution": "Some of these results are doubtful; see the notes after them.", "substrate": {"formula": "Si2CN4", "space_group": "Aea2", "lattice_lengths_A": [5.447, 13.937, 4.835], "face": "(100)", "cells_in_the_ending": 1, "outer_planes_before_relaxing": "SiN, CN₂ at 0.7 Å, SiN at 1.3 Å, SiN at 2.8 Å", "on_the_relaxed_bare_face": "each element's outermost atom lies at a depth of 0.0 Å for N, 0.4 Å for C and 0.5 Å for Si", "hse06_gap_eV": 5.77, "r2scan_rvv10_gap_without_spin_orbit_coupling_eV": 4.9, "spin_orbit_coupling_included": false, "bare_ionisation_energy_eV": 7.69, "bare_electron_affinity_eV": 1.92}, "film": {"formula": "TiGe2", "space_group": "Fddd", "lattice_lengths_A": [5.016, 8.589, 8.74], "face": "(010)", "cells_in_the_ending": 1, "outer_planes_before_relaxing": "Ge, Ti at 0.7 Å, Ge at 1.4 Å, Ge at 2.1 Å", "on_the_relaxed_bare_face": "each element's outermost atom lies at a depth of 0.0 Å for Ge and 0.8 Å for Ti", "note": "The lattice lengths are the unstrained crystal's, and the bare levels the strained film's.", "bare_work_function_eV": 4.71}, "fit": "5 cells of TiGe₂(010) on 3 of Si₂CN₄(100), with [10-1] along [001], in 101.1 Å² and 237 atoms; the film is strained by −3.7% and −4.2% in the plane and +2.2% along its normal", "values": {"electron_barrier_eV": 2.74, "hole_barrier_eV": 3.03, "work_of_separation_J_per_m2": 1.03, "shortest_distance_across_A": 2.01, "interface_dipole_eV": 0.05}, "standard_errors": {}, "definitions": {"electron_barrier_eV": "The substrate's conduction edge less the Fermi level.", "hole_barrier_eV": "The Fermi level less the substrate's valence edge.", "work_of_separation_J_per_m2": "The energy to part the interface into two relaxed slabs, with the film still strained.", "shortest_distance_across_A": "The shortest distance between an atom of the substrate and one of the film.", "interface_dipole_eV": "How far joining raises the film's levels against the substrate's, from where a common vacuum level puts them."}, "search": ["the learned potential PET-MAD, with D3's dispersion, relaxed 32 placings, and has a work of separation of 1.29 J/m² for this one", "Si₂CN₄ ends, before relaxing and in one cell of its face, in SiN, CN₂ at 0.7 Å, SiN at 1.3 Å, SiN at 2.8 Å", "TiGe₂ ends, before relaxing and in one cell of its face, in Ge, Ti at 0.7 Å, Ge at 1.4 Å, Ge at 2.1 Å"], "other_endings": [], "bonding": "shortest distance across 2.01 Å (Ge–N, the film's atom first); contacts within 1.17 times their covalent radii and 0.7 Å of both atoms' shortest: Ge–N 3.0 per nm² at 2.01–2.21 Å, Ti–N 4.9 per nm² at 2.15–2.58 Å, Ge–Si 2.0 per nm² at 2.35–2.54 Å, Ti–Si 2.0 per nm² at 2.72–2.94 Å", "structure": {"cell_A": [[4.835, 0.0, 0.0], [-2.418, 20.905, 0.0], [0.0, 0.0, 44.8]], "symbols": "N Si N C N Si N N Si N C N Si N N Si N C N Si N N Si N C N Si N N Si N C N Si N N Si N C N Si N N Si N C N Si N N Si N C N Si N N Si N C N Si N N Si N C N Si N N Si N C N Si N N Si N C N Si N N Si N C N Si N N Si N C N Si N N Si N C N Si N N Si N C N Si N N Si N C N Si N N Si N C N Si N N Si N C N Si N N Si N C N Si N N Si N C N Si N Ge Ti Ge Ge Ti Ge Ge Ti Ge Ge Ti Ge Ge Ti Ge Ge Ti Ge Ge Ti Ge Ge Ti Ge Ge Ti Ge Ge Ti Ge Ge Ti Ge Ge Ti Ge Ge Ti Ge Ge Ti Ge Ge Ti Ge Ge Ti Ge Ge Ti Ge Ge Ti Ge Ge Ti Ge Ge Ti Ge Ge Ti Ge Ge Ti Ge Ge Ti Ge Ge Ti Ge Ge Ti Ge Ge Ti Ge Ge Ti Ge Ge Ti Ge Ge Ti Ge Ge Ti Ge", "substrate_atoms": 147, "positions_from_the_learned_potential_A": [[-0.73, 16.62, 6.76], [2.61, 16.27, 7.25], [1.89, 14.77, 7.19], [2.13, 13.57, 7.22], [-0.15, 19.36, 7.25], [-0.02, 17.73, 7.78], [1.66, 17.43, 8.05], [-0.74, 17.68, 9.39], [2.42, 18.04, 9.51], [2.15, 19.7, 9.7], [-0.22, 13.9, 9.99], [-0.23, 15.07, 10.28], [0.0, 16.72, 10.62], [1.67, 17.13, 10.78], [-0.74, 17.1, 12.13], [2.42, 16.75, 12.29], [2.14, 15.13, 12.67], [2.18, 13.94, 12.81], [-0.27, 19.71, 12.95], [0.01, 18.09, 13.34], [1.68, 17.74, 13.49], [-0.74, 17.74, 14.85], [2.42, 18.09, 15.01], [2.14, 19.71, 15.39], [-0.24, 13.94, 15.53], [-0.27, 15.13, 15.68], [0.01, 16.75, 16.06], [1.68, 17.1, 16.21], [-0.74, 17.1, 17.58], [2.42, 16.75, 17.73], [2.14, 15.13, 18.12], [2.18, 13.94, 18.26], [-0.27, 19.71, 18.4], [0.01, 18.09, 18.78], [1.68, 17.74, 18.94], [-0.76, 17.74, 20.3], [2.41, 18.12, 20.44], [2.18, 19.77, 20.74], [-0.22, 13.98, 21.03], [-0.26, 15.16, 21.27], [-0.05, 16.81, 21.55], [1.62, 17.22, 21.7], [-0.84, 17.23, 23.06], [2.36, 16.78, 23.17], [2.21, 15.1, 23.4], [2.36, 13.92, 23.31], [0.26, 19.73, 23.5], [-0.13, 18.21, 24.31], [1.5, 17.47, 24.55], [4.1, 2.68, 6.76], [2.61, 2.33, 7.25], [1.89, 0.84, 7.19], [-0.29, 20.54, 7.22], [-0.15, 5.42, 7.25], [-0.02, 3.79, 7.78], [1.66, 3.5, 8.05], [4.1, 3.74, 9.39], [2.42, 4.1, 9.51], [2.15, 5.76, 9.7], [2.2, 20.87, 9.99], [4.61, 1.13, 10.28], [0.0, 2.79, 10.62], [1.67, 3.19, 10.78], [4.1, 3.17, 12.13], [2.42, 2.82, 12.29], [2.14, 1.2, 12.67], [2.18, 0.0, 12.81], [-0.27, 5.77, 12.95], [0.01, 4.15, 13.34], [1.68, 3.8, 13.49], [4.1, 3.8, 14.85], [2.42, 4.15, 15.01], [2.14, 5.77, 15.39], [4.59, 0.0, 15.53], [4.56, 1.2, 15.68], [0.01, 2.82, 16.06], [1.68, 3.17, 16.21], [4.1, 3.17, 17.58], [2.42, 2.82, 17.73], [2.14, 1.2, 18.12], [2.18, 0.0, 18.26], [-0.27, 5.77, 18.4], [0.01, 4.15, 18.78], [1.68, 3.8, 18.94], [4.16, 3.75, 20.32], [2.48, 4.1, 20.45], [2.19, 5.7, 20.95], [4.64, 0.02, 21.04], [4.62, 1.18, 21.38], [0.13, 2.82, 21.54], [1.83, 3.08, 21.7], [4.27, 3.34, 23.03], [2.64, 2.82, 23.21], [2.64, 1.21, 23.91], [2.67, 0.0, 23.67], [0.24, 5.87, 24.23], [0.29, 4.14, 24.3], [1.89, 3.59, 24.55], [1.68, 9.65, 6.76], [0.19, 9.3, 7.25], [-0.53, 7.8, 7.19], [-0.29, 6.6, 7.22], [2.27, 12.39, 7.25], [2.4, 10.76, 7.78], [-0.75, 10.46, 8.05], [1.68, 10.71, 9.39], [0.0, 11.07, 9.51], [-0.27, 12.73, 9.7], [2.2, 6.93, 9.99], [2.19, 8.1, 10.28], [2.42, 9.76, 10.62], [-0.75, 10.16, 10.78], [1.68, 10.14, 12.13], [0.01, 9.78, 12.29], [-0.27, 8.16, 12.67], [-0.24, 6.97, 12.81], [2.14, 12.74, 12.95], [2.42, 11.12, 13.34], [-0.74, 10.77, 13.49], [1.68, 10.77, 14.85], [0.01, 11.12, 15.01], [-0.27, 12.74, 15.39], [2.18, 6.97, 15.53], [2.14, 8.16, 15.68], [2.42, 9.78, 16.06], [-0.74, 10.14, 16.21], [1.68, 10.14, 17.58], [0.01, 9.78, 17.73], [-0.27, 8.16, 18.12], [-0.24, 6.97, 18.26], [2.14, 12.74, 18.4], [2.42, 11.12, 18.78], [-0.74, 10.77, 18.94], [1.64, 10.77, 20.28], [-0.03, 11.16, 20.44], [-0.23, 12.79, 20.82], [2.2, 6.91, 20.95], [2.14, 8.11, 20.98], [2.35, 9.73, 21.41], [-0.84, 10.16, 21.62], [1.55, 10.03, 22.93], [-0.12, 9.7, 23.1], [-0.34, 7.99, 23.22], [-0.05, 6.93, 23.7], [2.5, 12.72, 23.22], [2.33, 11.19, 23.95], [-0.94, 10.53, 24.4], [0.04, 14.21, 38.04], [1.22, 16.32, 37.24], [-1.2, 16.3, 36.69], [2.41, 14.22, 36.02], [-0.0, 14.22, 35.13], [1.21, 16.31, 34.44], [-1.21, 16.31, 33.76], [2.42, 14.22, 33.01], [-0.0, 14.22, 32.28], [1.21, 16.31, 31.55], [-1.21, 16.32, 30.83], [2.41, 14.24, 30.12], [-0.01, 14.27, 29.42], [1.23, 16.27, 28.55], [1.32, 12.17, 28.18], [2.44, 13.93, 26.89], [0.0, 13.96, 26.69], [0.92, 16.03, 25.8], [2.46, 10.03, 38.04], [-1.2, 12.14, 37.24], [1.21, 12.12, 36.69], [-0.0, 10.04, 36.02], [2.42, 10.04, 35.13], [-1.21, 12.13, 34.44], [1.21, 12.13, 33.76], [0.0, 10.04, 33.01], [2.42, 10.04, 32.28], [-1.21, 12.13, 31.55], [1.22, 12.15, 30.9], [0.06, 10.03, 30.16], [2.49, 10.01, 29.44], [-1.12, 12.11, 28.81], [3.63, 8.06, 27.75], [0.18, 10.13, 27.37], [2.64, 10.3, 26.5], [0.34, 11.73, 25.37], [0.04, 5.85, 38.04], [1.22, 7.96, 37.24], [3.63, 7.94, 36.69], [2.41, 5.86, 36.02], [-0.0, 5.86, 35.13], [1.21, 7.95, 34.44], [3.63, 7.95, 33.76], [2.42, 5.86, 33.01], [-0.0, 5.86, 32.28], [1.21, 7.95, 31.55], [3.63, 7.94, 30.83], [2.38, 5.87, 30.09], [-0.05, 5.87, 29.38], [1.18, 7.98, 28.74], [1.09, 3.81, 27.83], [2.37, 5.92, 27.24], [-0.03, 6.05, 26.48], [1.68, 8.05, 25.97], [2.46, 1.67, 38.04], [3.63, 3.78, 37.24], [1.21, 3.76, 36.69], [-0.0, 1.68, 36.02], [2.42, 1.68, 35.13], [3.63, 3.77, 34.44], [1.21, 3.77, 33.76], [0.0, 1.68, 33.01], [2.42, 1.67, 32.28], [3.63, 3.76, 31.55], [1.19, 3.76, 30.77], [-0.03, 1.66, 30.03], [2.38, 1.65, 29.29], [3.52, 3.79, 28.63], [1.17, 20.44, 27.62], [-0.11, 1.72, 27.13], [2.27, 1.67, 26.19], [3.47, 3.86, 25.95], [2.46, 18.39, 38.04], [-1.2, 20.5, 37.24], [1.21, 20.48, 36.69], [-0.0, 18.4, 36.02], [2.42, 18.4, 35.13], [-1.21, 20.49, 34.44], [1.21, 20.49, 33.76], [0.0, 18.4, 33.01], [2.42, 18.4, 32.28], [-1.21, 20.49, 31.55], [1.21, 20.47, 30.75], [-0.01, 18.37, 30.01], [2.41, 18.37, 29.3], [-1.22, 20.46, 28.58], [-1.23, 16.13, 27.71], [-0.02, 18.31, 27.19], [2.43, 18.22, 26.34], [-1.76, 20.57, 25.8]], "relaxed_positions_A": [[-0.73, 16.62, 6.76], [2.61, 16.27, 7.25], [1.89, 14.77, 7.19], [2.13, 13.57, 7.22], [-0.15, 19.36, 7.25], [-0.02, 17.73, 7.78], [1.66, 17.43, 8.05], [-0.74, 17.68, 9.39], [2.42, 18.04, 9.51], [2.15, 19.7, 9.7], [-0.22, 13.9, 9.99], [-0.23, 15.07, 10.28], [0.0, 16.72, 10.62], [1.67, 17.13, 10.78], [-0.74, 17.1, 12.13], [2.42, 16.75, 12.29], [2.14, 15.13, 12.67], [2.18, 13.94, 12.81], [-0.27, 19.71, 12.95], [0.01, 18.09, 13.34], [1.68, 17.74, 13.49], [-0.74, 17.74, 14.85], [2.42, 18.09, 15.01], [2.14, 19.71, 15.39], [-0.24, 13.94, 15.53], [-0.27, 15.13, 15.68], [0.01, 16.75, 16.06], [1.68, 17.1, 16.21], [-0.74, 17.1, 17.58], [2.42, 16.75, 17.73], [2.14, 15.13, 18.12], [2.18, 13.94, 18.26], [-0.27, 19.71, 18.4], [0.01, 18.09, 18.78], [1.68, 17.74, 18.94], [-0.77, 17.75, 20.29], [2.4, 18.12, 20.46], [2.17, 19.78, 20.72], [-0.24, 13.98, 21.01], [-0.28, 15.16, 21.21], [-0.05, 16.81, 21.55], [1.61, 17.21, 21.7], [-0.85, 17.22, 23.04], [2.35, 16.76, 23.2], [2.16, 15.08, 23.39], [2.34, 13.89, 23.33], [0.33, 19.69, 23.45], [-0.13, 18.22, 24.29], [1.5, 17.46, 24.56], [4.1, 2.68, 6.76], [2.61, 2.33, 7.25], [1.89, 0.84, 7.19], [-0.29, 20.54, 7.22], [-0.15, 5.42, 7.25], [-0.02, 3.79, 7.78], [1.66, 3.5, 8.05], [4.1, 3.74, 9.39], [2.42, 4.1, 9.51], [2.15, 5.76, 9.7], [2.2, 20.87, 9.99], [4.61, 1.13, 10.28], [0.0, 2.79, 10.62], [1.67, 3.19, 10.78], [4.1, 3.17, 12.13], [2.42, 2.82, 12.29], [2.14, 1.2, 12.67], [2.18, 0.0, 12.81], [-0.27, 5.77, 12.95], [0.01, 4.15, 13.34], [1.68, 3.8, 13.49], [4.1, 3.8, 14.85], [2.42, 4.15, 15.01], [2.14, 5.77, 15.39], [4.59, 0.0, 15.53], [4.56, 1.2, 15.68], [0.01, 2.82, 16.06], [1.68, 3.17, 16.21], [4.1, 3.17, 17.58], [2.42, 2.82, 17.73], [2.14, 1.2, 18.12], [2.18, 0.0, 18.26], [-0.27, 5.77, 18.4], [0.01, 4.15, 18.78], [1.68, 3.8, 18.94], [4.16, 3.77, 20.31], [2.48, 4.11, 20.47], [2.18, 5.72, 20.92], [4.64, 0.03, 21.0], [4.63, 1.2, 21.3], [0.12, 2.84, 21.54], [1.82, 3.1, 21.71], [4.25, 3.35, 23.03], [2.63, 2.8, 23.24], [2.73, 1.18, 23.82], [2.74, -0.02, 23.59], [0.22, 5.84, 24.22], [0.27, 4.1, 24.34], [1.86, 3.52, 24.58], [1.68, 9.65, 6.76], [0.19, 9.3, 7.25], [-0.53, 7.8, 7.19], [-0.29, 6.6, 7.22], [2.27, 12.39, 7.25], [2.4, 10.76, 7.78], [-0.75, 10.46, 8.05], [1.68, 10.71, 9.39], [0.0, 11.07, 9.51], [-0.27, 12.73, 9.7], [2.2, 6.93, 9.99], [2.19, 8.1, 10.28], [2.42, 9.76, 10.62], [-0.75, 10.16, 10.78], [1.68, 10.14, 12.13], [0.01, 9.78, 12.29], [-0.27, 8.16, 12.67], [-0.24, 6.97, 12.81], [2.14, 12.74, 12.95], [2.42, 11.12, 13.34], [-0.74, 10.77, 13.49], [1.68, 10.77, 14.85], [0.01, 11.12, 15.01], [-0.27, 12.74, 15.39], [2.18, 6.97, 15.53], [2.14, 8.16, 15.68], [2.42, 9.78, 16.06], [-0.74, 10.14, 16.21], [1.68, 10.14, 17.58], [0.01, 9.78, 17.73], [-0.27, 8.16, 18.12], [-0.24, 6.97, 18.26], [2.14, 12.74, 18.4], [2.42, 11.12, 18.78], [-0.74, 10.77, 18.94], [1.64, 10.77, 20.28], [-0.03, 11.15, 20.45], [-0.25, 12.79, 20.8], [2.18, 6.93, 20.94], [2.12, 8.13, 20.96], [2.35, 9.74, 21.43], [-0.82, 10.14, 21.62], [1.56, 10.04, 22.94], [-0.11, 9.68, 23.12], [-0.37, 7.98, 23.24], [-0.06, 6.91, 23.71], [2.5, 12.7, 23.25], [2.34, 11.17, 24.01], [-0.92, 10.53, 24.4], [0.04, 14.2, 38.11], [1.21, 16.31, 37.31], [-1.21, 16.29, 36.76], [2.41, 14.21, 36.09], [-0.0, 14.21, 35.21], [1.21, 16.3, 34.51], [-1.21, 16.3, 33.83], [2.42, 14.21, 33.09], [-0.0, 14.2, 32.35], [1.21, 16.29, 31.63], [-1.21, 16.3, 30.88], [2.42, 14.22, 30.19], [-0.0, 14.23, 29.5], [1.2, 16.24, 28.65], [1.31, 12.17, 28.2], [2.43, 13.98, 26.95], [-0.0, 13.98, 26.73], [0.7, 16.14, 25.86], [2.46, 10.02, 38.11], [-1.2, 12.13, 37.31], [1.21, 12.11, 36.76], [-0.01, 10.03, 36.09], [2.41, 10.03, 35.21], [-1.21, 12.11, 34.51], [1.21, 12.12, 33.83], [-0.0, 10.02, 33.09], [2.42, 10.02, 32.35], [-1.21, 12.11, 31.63], [1.22, 12.13, 30.94], [0.05, 10.03, 30.24], [2.48, 10.02, 29.51], [-1.12, 12.1, 28.87], [3.63, 8.03, 27.8], [0.16, 10.13, 27.42], [2.59, 10.29, 26.57], [0.31, 11.73, 25.44], [0.04, 5.83, 38.11], [1.21, 7.94, 37.31], [3.63, 7.93, 36.76], [2.41, 5.85, 36.09], [-0.0, 5.85, 35.21], [1.21, 7.93, 34.51], [3.63, 7.94, 33.83], [2.42, 5.84, 33.09], [-0.0, 5.84, 32.35], [1.21, 7.93, 31.63], [3.63, 7.93, 30.84], [2.39, 5.85, 30.17], [-0.03, 5.87, 29.43], [1.2, 7.97, 28.83], [1.1, 3.82, 27.87], [2.39, 5.91, 27.23], [-0.0, 6.05, 26.53], [1.53, 8.09, 26.04], [2.46, 1.65, 38.11], [3.63, 3.76, 37.31], [1.21, 3.75, 36.76], [-0.01, 1.66, 36.09], [2.41, 1.66, 35.21], [3.63, 3.75, 34.51], [1.21, 3.75, 33.83], [-0.0, 1.66, 33.09], [2.42, 1.66, 32.35], [3.63, 3.75, 31.63], [1.19, 3.73, 30.78], [-0.02, 1.64, 30.08], [2.39, 1.62, 29.33], [3.53, 3.78, 28.73], [1.18, 20.43, 27.58], [-0.09, 1.7, 27.16], [2.28, 1.64, 26.29], [3.49, 3.84, 26.02], [2.46, 18.38, 38.11], [-1.2, 20.49, 37.31], [1.21, 20.47, 36.76], [-0.01, 18.39, 36.09], [2.41, 18.39, 35.21], [-1.21, 20.48, 34.51], [1.21, 20.48, 33.83], [-0.0, 18.39, 33.09], [2.42, 18.39, 32.35], [-1.21, 20.48, 31.63], [1.2, 20.46, 30.81], [-0.02, 18.37, 30.09], [2.38, 18.38, 29.35], [-1.2, 20.43, 28.62], [-1.25, 16.13, 27.91], [0.01, 18.29, 27.3], [2.49, 18.18, 26.34], [-1.67, 20.52, 25.81]], "largest_force_eV_per_A": 0.071}, "notes_on_the_results": {"warnings": ["The joined cell has rearranged, moving an atom of Ge in TiGe₂ by 1.6 Å, and another search could end elsewhere."]}, "run_times": ["structure search with the learned potential PET-MAD and D3 (237 atoms): 923 s on 16 vCPUs (AMD EPYC).", "r²SCAN+rVV10 potentials and edges of a bulk crystal in our DFT code (14 atoms): 5 s on 16 vCPUs (AMD EPYC).", "HSE06 band edges of a bulk crystal in our DFT code (14 atoms): 16 s on 16 vCPUs (AMD EPYC).", "r²SCAN+rVV10 relaxation of a slab in our DFT code, 3 runs (90 to 237 atoms): 174 to 1,854 s each on 16 vCPUs (AMD EPYC).", "r²SCAN+rVV10 single point of a slab in our DFT code (237 atoms): 280 s on 60 vCPUs (Intel Xeon).", "r²SCAN+rVV10 single point of a slab in our DFT code, 2 runs (90 to 147 atoms): 397 to 405 s each on 16 vCPUs (AMD EPYC)."]}